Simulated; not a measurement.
{"material": "R-3m HgIn(01-12) on F-43m BN(100)", "family": "metals on semiconductors and insulators", "design": {"substrate": "BN F-43m", "film": "HgIn", "fit": 1}, "method": "One abrupt interface between two stoichiometric slabs in vacuum, at 0 K, with the film strained to the substrate. Indices are on the axes of each space group's standard setting. Each crystal was relaxed beforehand in r²SCAN+rVV10 in VASP. The learned potential PET-MAD ranked its faces and endings, and with D3 chose the arrangement, and but for magnetic metals and some other magnets set the film's thinning and inner displacements and each slab's far face, which DFT holds as they are. r²SCAN+rVV10 in our DFT code (PAW, 480 eV, dipole correction) relaxed up to 6 Å on each side of the interface, and the same atoms of each slab alone, for up to three pairs of endings. The values are those of the pair with the highest work of separation less the cost of its two cuts, which is the potential's less what the bare slabs gain in DFT. Band edges are those of the unstrained bulk crystals in HSE06, plus any spin–orbit shift from r²SCAN in VASP, lined up by the atoms' potentials in each slab's middle, and followed to the interface along any field there.", "check_against_measurements": {"summary": "The barriers were compared with published measurements on 249 pairs, whatever face was measured and with a pair's two barriers related by its measured gap, and were 0.45 eV off for electrons and 0.53 for holes (root mean square), with the largest misses on wide gaps. Their differences between two substrates under one metal beat predicting none, though for electrons only narrowly without the gaps of over 5 eV, but those between two metals on one substrate didn't: they were 0.44 eV off against 0.38, though 70% of those measured at 0.2 eV or more had the right sign. The works were compared with those of 62 pairs, mostly from liquid drops on ceramics or glass and then raised by 28% (the median by which the solid metals' calculated surface energies exceed their liquids' measured surface tensions), and were 0.76 J/m² too high on average, most of all on nitrides, SiC and diamond, and their differences were worse than predicting none (1.04 against 0.54 J/m²). The dipole is unchecked. Where two metals' barriers were calculated to differ by 0.65 eV or more, the measured difference was typically a third of that, so a ranking of metals is the calculation's, and may not hold in real contacts. The 25 electron barriers that were calculated at 0.6 eV or less, with 1.5 eV or more for holes, were 0.5 eV too low on average. About a fifth of the library was added after this comparison: most of its magnets, ordered alloys and semimetals, every crystal of over 24 atoms, and those with Pr, Nd or a noble gas. Eleven electron barriers with those metals, seven of them Cr's, were then 0.77 eV off, or 0.43 without Cr on BN, which was 2.2 eV too low. Three more were stopped unfinished.", "properties": {"electron barrier": {"bar": "missed, with an error in a change of substrate of 0.63 eV, against a bar of 0.40 and 1.31 for predicting no change", "least_change_taken_as_resolved": "0.65 eV"}, "hole barrier": {"bar": "missed, with an error in a change of substrate of 0.80 eV, against a bar of 0.40 and 1.71 for predicting no change", "least_change_taken_as_resolved": "0.8 eV"}}, "failed": {"a barrier's change between two metals on one substrate": "an error of 0.44 eV, against a bar of 0.40 and 0.38 for predicting no change", "work of separation": "an error in a change of 1.04 J/m², against a bar of 0.45 and 0.54 for predicting no change"}}, "known_limit": "Against measurements of liquid metals on crystals with a gap, this method's works of separation did worse than predicting no change. They are those of ideal, clean faces, and can be many times the measured ones, above all on diamond, SiC and nitrides. Our DFT code often warns that a k-mesh, which is shifted off Γ, lacks the crystal's symmetry. For 107 bulk crystals with that warning, the HSE06 gaps were within 0.1 eV of VASP's. Its effect on the slabs is untested.", "warnings": ["Nothing tests how far the two crystals would react in time, or whether this interface could be grown. Other faces, endings or oxygen contents can give very different values."], "caution": "Some of these results are doubtful; see the notes after them.", "substrate": {"formula": "BN", "space_group": "F-43m", "lattice_lengths_A": [3.611, 3.611, 3.611], "face": "(100)", "cells_in_the_ending": 2, "outer_planes_before_relaxing": "B, N₂ at 0.9 Å, B₂ at 1.8 Å, N₂ at 2.7 Å", "on_the_relaxed_bare_face": "each element's outermost atom lies at a depth of 0.0 Å for B and 0.4 Å for N", "hse06_gap_eV": 5.79, "r2scan_rvv10_gap_without_spin_orbit_coupling_eV": 4.96, "spin_orbit_coupling_included": false, "bare_ionisation_energy_eV": 6.32, "bare_electron_affinity_eV": 0.53}, "film": {"formula": "HgIn", "space_group": "R-3m", "lattice_lengths_A": [3.67, 3.67, 12.975], "face": "(01-12)", "cells_in_the_ending": 1, "outer_planes_before_relaxing": "HgIn, HgIn at 2.9 Å", "on_the_relaxed_bare_face": "each element's outermost atom lies at a depth of 0.0 Å for Hg and 0.2 Å for In", "note": "The lattice lengths are the unstrained crystal's, and the bare levels the strained film's.", "bare_work_function_eV": 4.02}, "fit": "3 cells of HgIn(01-12) on 8 of BN(100), with [2-1-10] along [001], in 52.1 Å² and 158 atoms; the film is strained by +0.0% and −1.6% in the plane and +1.1% along its normal", "values": {"electron_barrier_eV": 3.95, "hole_barrier_eV": 1.85, "work_of_separation_J_per_m2": 0.95, "shortest_distance_across_A": 2.24, "interface_dipole_eV": -0.45}, "standard_errors": {}, "definitions": {"electron_barrier_eV": "The substrate's conduction edge less the Fermi level.", "hole_barrier_eV": "The Fermi level less the substrate's valence edge.", "work_of_separation_J_per_m2": "The energy to part the interface into two relaxed slabs, with the film still strained.", "shortest_distance_across_A": "The shortest distance between an atom of the substrate and one of the film.", "interface_dipole_eV": "How far joining raises the film's levels against the substrate's, from where a common vacuum level puts them."}, "search": ["the learned potential PET-MAD, with D3's dispersion, relaxed 32 placings of 2 pairs of endings, and has a work of separation of 1.15 J/m² for this one", "BN(100) is made neutral by a partly filled outer plane, and ends, before relaxing and in 2 cells of its face, in B, N₂ at 0.9 Å, B₂ at 1.8 Å, N₂ at 2.7 Å", "HgIn ends, before relaxing and in one cell of its face, in HgIn, HgIn at 2.9 Å"], "other_endings": ["in the same DFT with BN ending in N, B₂ at 0.9 Å, N₂ at 1.8 Å, B₂ at 2.7 Å, which ranks 0.06 J/m² behind: electron barrier 1.80 eV, hole barrier 3.99 eV, dipole −2.17 eV and work of separation 0.92 J/m², with a bare ionisation energy of 10.18 eV for BN and In–N nearest across (its joined cell's furthest atom, of In, moved 1.09 Å; less sure, for states deep in a bare slab's gap)"], "bonding": "shortest distance across 2.24 Å (In–N, the film's atom first); contacts within 1.17 times their covalent radii and 0.7 Å of both atoms' shortest: In–N 7.7 per nm² at 2.24–2.35 Å, Hg–B 5.8 per nm² at 2.33–2.35 Å, In–B 1.9 per nm² at 2.62 Å", "structure": {"cell_A": [[2.553, 2.553, 0.0], [-10.212, 10.212, 0.0], [0.0, 0.0, 40.96]], "symbols": "B N N B B N N B B N N B B N N B B N N B B N N B B N N B B N N B B N N B B N N B B N N B B N N B B N N B B N N B B N N B B N N B B N N B B N N B B N N B B N N B B N N B B N N B B N N B B N N B B N N B B N N B B N N B B N N B B N N B B N N B B N N B B N N B Hg In Hg In Hg In Hg In Hg In Hg In Hg In Hg In Hg In Hg In Hg In Hg In Hg In Hg In Hg In", "substrate_atoms": 128, "positions_from_the_learned_potential_A": [[2.55, 2.55, 6.78], [-0.0, 3.84, 7.16], [-0.0, 1.27, 7.16], [-1.28, 3.83, 8.07], [-1.28, 1.28, 8.07], [-1.26, 2.55, 8.97], [1.26, 2.55, 8.97], [-10.21, 10.21, 9.88], [0.0, 2.55, 9.88], [0.0, 3.83, 10.77], [0.0, 1.28, 10.77], [-1.28, 3.83, 11.67], [-1.28, 1.28, 11.67], [-1.28, 2.55, 12.58], [1.28, 2.55, 12.58], [0.0, 0.0, 13.48], [0.0, 2.55, 13.48], [0.0, 3.83, 14.38], [0.0, 1.28, 14.38], [1.28, 1.28, 15.28], [-1.28, 1.28, 15.28], [-1.28, 2.55, 16.19], [1.28, 2.55, 16.19], [-0.0, 0.01, 17.08], [0.0, 2.55, 17.08], [0.01, 3.84, 17.96], [-0.01, 1.27, 17.97], [1.26, 1.29, 18.89], [1.27, 3.83, 18.9], [-1.24, 2.56, 19.74], [1.24, 2.55, 19.76], [-0.0, 2.54, 20.35], [-0.0, 5.11, 6.78], [-2.55, 6.39, 7.16], [-2.55, 3.82, 7.16], [-3.83, 6.38, 8.07], [-3.83, 3.83, 8.07], [-3.82, 5.11, 8.97], [-1.29, 5.11, 8.97], [-2.55, 2.55, 9.88], [-2.55, 5.11, 9.88], [-2.55, 6.38, 10.77], [-2.55, 3.83, 10.77], [-3.83, 6.38, 11.67], [-3.83, 3.83, 11.67], [-3.83, 5.11, 12.58], [-1.28, 5.11, 12.58], [-2.55, 2.55, 13.48], [-2.55, 5.11, 13.48], [-2.55, 6.38, 14.38], [-2.55, 3.83, 14.38], [-1.28, 3.83, 15.28], [-3.83, 3.83, 15.28], [-3.83, 5.11, 16.19], [-1.28, 5.11, 16.19], [0.0, 5.1, 17.08], [-2.55, 5.1, 17.08], [-2.55, 6.4, 17.98], [-2.55, 3.82, 17.96], [-1.26, 3.82, 18.88], [-3.8, 3.8, 18.88], [-3.74, 5.09, 19.79], [-1.28, 5.1, 19.71], [-2.46, 5.06, 20.41], [-2.56, 7.66, 6.78], [-5.11, 8.95, 7.16], [-5.11, 6.38, 7.16], [-6.38, 8.94, 8.07], [-6.38, 6.38, 8.07], [-6.37, 7.66, 8.97], [-3.84, 7.66, 8.97], [-5.11, 5.11, 9.88], [-5.11, 7.66, 9.88], [-5.11, 8.94, 10.77], [-5.11, 6.38, 10.77], [-6.38, 8.94, 11.67], [-6.38, 6.38, 11.67], [-6.38, 7.66, 12.58], [-3.83, 7.66, 12.58], [-5.11, 5.11, 13.48], [-5.11, 7.66, 13.48], [-5.11, 8.94, 14.38], [-5.11, 6.38, 14.38], [-3.83, 6.38, 15.28], [-6.38, 6.38, 15.28], [-6.38, 7.66, 16.19], [-3.83, 7.66, 16.19], [-5.1, 5.1, 17.09], [-5.11, 7.66, 17.09], [-5.11, 8.95, 18.0], [-5.1, 6.37, 18.0], [-3.81, 6.37, 18.9], [-6.38, 6.38, 18.91], [-6.34, 7.66, 19.79], [-3.87, 7.65, 19.79], [-5.1, 7.66, 20.48], [-5.11, 10.21, 6.78], [-7.66, 11.5, 7.16], [-7.66, 8.93, 7.16], [1.28, 1.28, 8.07], [-8.93, 8.94, 8.07], [-8.92, 10.21, 8.97], [-6.4, 10.21, 8.97], [-7.66, 7.66, 9.88], [-7.66, 10.21, 9.88], [-7.66, 11.49, 10.77], [-7.66, 8.94, 10.77], [1.28, 1.28, 11.67], [-8.94, 8.94, 11.67], [-8.94, 10.21, 12.58], [-6.38, 10.21, 12.58], [-7.66, 7.66, 13.48], [-7.66, 10.21, 13.48], [-7.66, 11.49, 14.38], [-7.66, 8.94, 14.38], [-6.38, 8.94, 15.28], [-6.38, 11.49, 15.28], [-8.94, 10.21, 16.19], [-6.38, 10.21, 16.19], [-7.66, 7.66, 17.09], [-7.66, 10.22, 17.08], [-7.66, 11.5, 17.97], [-7.66, 8.92, 17.98], [-6.4, 8.95, 18.9], [-6.41, 11.51, 18.88], [-8.92, 10.22, 19.71], [-6.46, 10.23, 19.79], [-7.74, 10.26, 20.41], [0.64, 1.59, 34.18], [0.22, 4.57, 33.85], [-0.81, 5.6, 31.18], [-0.36, 2.6, 31.09], [-1.06, 3.34, 28.3], [1.92, 2.91, 28.3], [1.28, 3.74, 25.37], [-1.68, 4.21, 25.51], [-2.12, 4.66, 22.71], [-0.24, 2.33, 22.87], [-6.17, 8.4, 34.18], [-6.59, 11.37, 33.85], [-7.62, 12.41, 31.18], [-7.17, 9.41, 31.09], [-7.87, 10.15, 28.3], [-4.89, 9.72, 28.3], [-8.06, 8.08, 25.3], [-8.48, 11.04, 25.53], [-8.07, 10.68, 22.72], [-7.77, 7.78, 21.66], [-2.77, 4.99, 34.18], [-3.19, 7.97, 33.85], [-4.21, 9.0, 31.18], [-3.77, 6.01, 31.09], [-4.46, 6.74, 28.3], [-1.49, 6.32, 28.3], [-2.12, 7.22, 25.31], [-5.08, 7.67, 25.64], [-5.11, 7.66, 22.9], [-5.0, 5.0, 21.66]], "relaxed_positions_A": [[2.55, 2.55, 6.78], [-0.0, 3.84, 7.16], [-0.0, 1.27, 7.16], [-1.28, 3.83, 8.07], [-1.28, 1.28, 8.07], [-1.26, 2.55, 8.97], [1.26, 2.55, 8.97], [-10.21, 10.21, 9.88], [0.0, 2.55, 9.88], [0.0, 3.83, 10.77], [0.0, 1.28, 10.77], [-1.28, 3.83, 11.67], [-1.28, 1.28, 11.67], [-1.28, 2.55, 12.58], [1.28, 2.55, 12.58], [0.0, 0.0, 13.48], [0.0, 2.55, 13.48], [0.0, 3.83, 14.38], [0.0, 1.28, 14.38], [1.28, 1.28, 15.28], [-1.28, 1.28, 15.28], [-1.28, 2.55, 16.19], [1.28, 2.55, 16.19], [-0.0, 0.01, 17.08], [-0.0, 2.55, 17.08], [0.0, 3.84, 17.97], [-0.01, 1.27, 17.97], [1.26, 1.29, 18.88], [1.27, 3.84, 18.9], [-1.24, 2.56, 19.77], [1.24, 2.56, 19.78], [0.0, 2.56, 20.31], [-0.0, 5.11, 6.78], [-2.55, 6.39, 7.16], [-2.55, 3.82, 7.16], [-3.83, 6.38, 8.07], [-3.83, 3.83, 8.07], [-3.82, 5.11, 8.97], [-1.29, 5.11, 8.97], [-2.55, 2.55, 9.88], [-2.55, 5.11, 9.88], [-2.55, 6.38, 10.77], [-2.55, 3.83, 10.77], [-3.83, 6.38, 11.67], [-3.83, 3.83, 11.67], [-3.83, 5.11, 12.58], [-1.28, 5.11, 12.58], [-2.55, 2.55, 13.48], [-2.55, 5.11, 13.48], [-2.55, 6.38, 14.38], [-2.55, 3.83, 14.38], [-1.28, 3.83, 15.28], [-3.83, 3.83, 15.28], [-3.83, 5.11, 16.19], [-1.28, 5.11, 16.19], [0.0, 5.1, 17.08], [-2.55, 5.11, 17.09], [-2.54, 6.4, 18.0], [-2.55, 3.82, 17.97], [-1.26, 3.83, 18.88], [-3.8, 3.81, 18.89], [-3.74, 5.09, 19.83], [-1.28, 5.1, 19.74], [-2.45, 5.07, 20.43], [-2.56, 7.66, 6.78], [-5.11, 8.95, 7.16], [-5.11, 6.38, 7.16], [-6.38, 8.94, 8.07], [-6.38, 6.38, 8.07], [-6.37, 7.66, 8.97], [-3.84, 7.66, 8.97], [-5.11, 5.11, 9.88], [-5.11, 7.66, 9.88], [-5.11, 8.94, 10.77], [-5.11, 6.38, 10.77], [-6.38, 8.94, 11.67], [-6.38, 6.38, 11.67], [-6.38, 7.66, 12.58], [-3.83, 7.66, 12.58], [-5.11, 5.11, 13.48], [-5.11, 7.66, 13.48], [-5.11, 8.94, 14.38], [-5.11, 6.38, 14.38], [-3.83, 6.38, 15.28], [-6.38, 6.38, 15.28], [-6.38, 7.66, 16.19], [-3.83, 7.66, 16.19], [-5.1, 5.11, 17.09], [-5.11, 7.66, 17.1], [-5.11, 8.95, 18.01], [-5.1, 6.37, 18.01], [-3.81, 6.38, 18.91], [-6.38, 6.38, 18.92], [-6.34, 7.67, 19.82], [-3.87, 7.65, 19.83], [-5.11, 7.65, 20.51], [-5.11, 10.21, 6.78], [-7.66, 11.5, 7.16], [-7.66, 8.93, 7.16], [1.28, 1.28, 8.07], [-8.93, 8.94, 8.07], [-8.92, 10.21, 8.97], [-6.4, 10.21, 8.97], [-7.66, 7.66, 9.88], [-7.66, 10.21, 9.88], [-7.66, 11.49, 10.77], [-7.66, 8.94, 10.77], [1.28, 1.28, 11.67], [-8.94, 8.94, 11.67], [-8.94, 10.21, 12.58], [-6.38, 10.21, 12.58], [-7.66, 7.66, 13.48], [-7.66, 10.21, 13.48], [-7.66, 11.49, 14.38], [-7.66, 8.94, 14.38], [-6.38, 8.94, 15.28], [-6.38, 11.49, 15.28], [-8.94, 10.21, 16.19], [-6.38, 10.21, 16.19], [-7.66, 7.66, 17.09], [-7.66, 10.22, 17.09], [-7.67, 11.5, 17.98], [-7.67, 8.92, 18.0], [-6.4, 8.94, 18.91], [-6.42, 11.52, 18.89], [-8.94, 10.23, 19.74], [-6.48, 10.24, 19.83], [-7.77, 10.28, 20.43], [0.9, 1.55, 34.1], [0.48, 4.52, 33.78], [-0.55, 5.56, 31.11], [-0.1, 2.56, 31.02], [-0.8, 3.3, 28.22], [2.18, 2.87, 28.22], [1.39, 3.69, 25.41], [-1.58, 4.1, 25.48], [-2.09, 4.73, 22.71], [-0.09, 2.52, 22.93], [-5.91, 8.35, 34.1], [-6.33, 11.33, 33.78], [-7.36, 12.37, 31.11], [-6.91, 9.37, 31.02], [-7.6, 10.11, 28.22], [-4.63, 9.68, 28.22], [-8.01, 7.98, 25.28], [-8.43, 10.96, 25.53], [-8.12, 10.67, 22.7], [-7.78, 7.79, 21.68], [-2.5, 4.95, 34.1], [-2.92, 7.93, 33.78], [-3.95, 8.96, 31.11], [-3.5, 5.96, 31.02], [-4.2, 6.7, 28.22], [-1.22, 6.28, 28.22], [-2.05, 7.12, 25.25], [-5.03, 7.54, 25.61], [-5.12, 7.7, 22.86], [-4.99, 5.02, 21.68]], "largest_force_eV_per_A": 0.178}, "notes_on_the_results": {"warnings": ["BN's bare levels, and so the dipole, are those of its partly filled plane, and may be far from a real surface's. So may the line-up, where the crystals hardly bond.", "The joined cell has rearranged, moving an atom of In in HgIn by 1.9 Å, and another search could end elsewhere."]}, "run_times": ["structure search with the learned potential PET-MAD and D3 (158 atoms): 818 s on 16 vCPUs (AMD EPYC).", "r²SCAN+rVV10 potentials and edges of a bulk crystal in our DFT code (2 atoms): 5 s on 16 vCPUs (AMD EPYC).", "HSE06 band edges of a bulk crystal in our DFT code (2 atoms): 6 s on 16 vCPUs (AMD EPYC).", "r²SCAN+rVV10 relaxation of a slab in our DFT code, 5 runs (30 to 158 atoms): 57 to 1,416 s each on 16 vCPUs (Intel Xeon).", "r²SCAN+rVV10 single point of a slab in our DFT code, 5 runs (30 to 158 atoms): 64 to 366 s each on 16 vCPUs (Intel Xeon)."]}